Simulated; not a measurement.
{"material": "Fm-3m Rh₂P(110) on Pnma Bi₂S₃(100)", "family": "metals on semiconductors and insulators", "design": {"substrate": "Bi2S3", "film": "Rh2P", "fit": 1}, "method": "One abrupt interface between two stoichiometric slabs in vacuum, at 0 K, with the film strained to the substrate. Indices are on the axes of each space group's standard setting. Each crystal was relaxed beforehand in r²SCAN+rVV10 in VASP. The learned potential PET-MAD ranked its faces and endings, and with D3 chose the arrangement, and but for magnetic metals and some other magnets set the film's thinning and inner displacements and each slab's far face, which DFT holds as they are. r²SCAN+rVV10 in our DFT code (PAW, 480 eV, dipole correction) relaxed up to 6 Å on each side of the interface, and the same atoms of each slab alone, for up to three pairs of endings. The values are those of the pair with the highest work of separation less the cost of its two cuts, which is the potential's less what the bare slabs gain in DFT. Band edges are those of the unstrained bulk crystals in HSE06, plus any spin–orbit shift, lined up by the atoms' potentials in each slab's middle, and followed to the interface along any field there. The spin–orbit shifts of Bi₂S₃ are HSE06's own, on that build. They're how far the whole zone's edges move, against the mean potential, when the coupling is turned on.", "check_against_measurements": {"summary": "The barriers were compared with published measurements on 249 pairs, whatever face was measured and with a pair's two barriers related by its measured gap, and were 0.45 eV off for electrons and 0.53 for holes (root mean square), with the largest misses on wide gaps. Their differences between two substrates under one metal beat predicting none, though for electrons only narrowly without the gaps of over 5 eV, but those between two metals on one substrate didn't: they were 0.44 eV off against 0.38, though 70% of those measured at 0.2 eV or more had the right sign. The works were compared with those of 62 pairs, mostly from liquid drops on ceramics or glass and then raised by 28% (the median by which the solid metals' calculated surface energies exceed their liquids' measured surface tensions), and were 0.76 J/m² too high on average, most of all on nitrides, SiC and diamond, and their differences were worse than predicting none (1.04 against 0.54 J/m²). The dipole is unchecked. Where two metals' barriers were calculated to differ by 0.65 eV or more, the measured difference was typically a third of that, so a ranking of metals is the calculation's, and may not hold in real contacts. The 25 electron barriers that were calculated at 0.6 eV or less, with 1.5 eV or more for holes, were 0.5 eV too low on average. About a fifth of the library was added after this comparison: most of its magnets, ordered alloys and semimetals, every crystal of over 24 atoms, and those with Pr, Nd or a noble gas. Eleven electron barriers with those metals, seven of them Cr's, were then 0.77 eV off, or 0.43 without Cr on BN, which was 2.2 eV too low. Three more were stopped unfinished.", "properties": {"electron barrier": {"bar": "missed, with an error in a change of substrate of 0.63 eV, against a bar of 0.40 and 1.31 for predicting no change", "least_change_taken_as_resolved": "0.65 eV"}, "hole barrier": {"bar": "missed, with an error in a change of substrate of 0.80 eV, against a bar of 0.40 and 1.71 for predicting no change", "least_change_taken_as_resolved": "0.8 eV"}}, "failed": {"a barrier's change between two metals on one substrate": "an error of 0.44 eV, against a bar of 0.40 and 0.38 for predicting no change", "work of separation": "an error in a change of 1.04 J/m², against a bar of 0.45 and 0.54 for predicting no change"}}, "known_limit": "Against measurements of liquid metals on crystals with a gap, this method's works of separation did worse than predicting no change. They are those of ideal, clean faces, and can be many times the measured ones, above all on diamond, SiC and nitrides.", "warnings": ["Nothing tests how far the two crystals would react in time, or whether this interface could be grown. Other faces, endings or oxygen contents can give very different values."], "caution": "Some of these results are doubtful; see the notes after them.", "substrate": {"formula": "Bi2S3", "space_group": "Pnma", "lattice_lengths_A": [11.379, 3.986, 11.102], "face": "(100)", "cells_in_the_ending": 1, "outer_planes_before_relaxing": "S, Bi at 0.6 Å, S at 1.0 Å, S at 1.9 Å", "on_the_relaxed_bare_face": "each element's outermost atom lies at a depth of 0.0 Å for S and 0.8 Å for Bi", "hse06_gap_eV": 1.47, "r2scan_rvv10_gap_without_spin_orbit_coupling_eV": 1.64, "spin_orbit_coupling_included": true, "bare_ionisation_energy_eV": 6.13, "bare_electron_affinity_eV": 4.66}, "film": {"formula": "Rh2P", "space_group": "Fm-3m", "lattice_lengths_A": [5.498, 5.498, 5.498], "face": "(110)", "cells_in_the_ending": 1, "outer_planes_before_relaxing": "Rh₂P, Rh₂P at 1.9 Å", "on_the_relaxed_bare_face": "each element's outermost atom lies at a depth of 0.0 Å for Rh and 0.0 Å for P", "note": "The lattice lengths are the unstrained crystal's, and the bare levels the strained film's.", "bare_work_function_eV": 4.88}, "fit": "2 cells of Rh₂P(110) on 1 of Bi₂S₃(100), with [1-10] along [010], in 44.3 Å² and 76 atoms; the film is strained by +2.5% and +1.0% in the plane and −1.9% along its normal", "values": {"electron_barrier_eV": -0.07, "hole_barrier_eV": 1.54, "work_of_separation_J_per_m2": 1.09, "shortest_distance_across_A": 2.38, "interface_dipole_eV": 0.29}, "standard_errors": {"electron_barrier_eV": 0.07, "hole_barrier_eV": 0.07, "interface_dipole_eV": 0.07}, "definitions": {"electron_barrier_eV": "The substrate's conduction edge less the Fermi level.", "hole_barrier_eV": "The Fermi level less the substrate's valence edge.", "work_of_separation_J_per_m2": "The energy to part the interface into two relaxed slabs, with the film still strained.", "shortest_distance_across_A": "The shortest distance between an atom of the substrate and one of the film.", "interface_dipole_eV": "How far joining raises the film's levels against the substrate's, from where a common vacuum level puts them.", "standard_errors": "Rough allowances for tied endings, a field in a slab, charge in r²SCAN's bands or a semimetal's gap on the k-mesh. They aren't statistical, and leave out the method's own error."}, "search": ["the learned potential PET-MAD, with D3's dispersion, relaxed 32 placings, and has a work of separation of 1.19 J/m² for this one", "Bi₂S₃ ends, before relaxing and in one cell of its face, in S, Bi at 0.6 Å, S at 1.0 Å, S at 1.9 Å", "Rh₂P ends, before relaxing and in one cell of its face, in Rh₂P, Rh₂P at 1.9 Å"], "other_endings": [], "bonding": "shortest distance across 2.38 Å (Rh–S, the film's atom first); contacts within 1.17 times their covalent radii and 0.7 Å of both atoms' shortest: Rh–S 6.8 per nm² at 2.38–2.54 Å, Rh–Bi 4.5 per nm² at 2.61–3.03 Å", "structure": {"cell_A": [[3.986, 0.0, 0.0], [0.0, 11.102, 0.0], [0.0, 0.0, 48.0]], "symbols": "S Bi S S Bi Bi S S Bi S S Bi S S Bi Bi S S Bi S S Bi S S Bi Bi S S Bi S S Bi S S Bi Bi S S Bi S Rh Rh P Rh Rh P Rh Rh P Rh Rh P Rh Rh P Rh Rh P Rh Rh P Rh Rh P Rh Rh P Rh Rh P Rh Rh P Rh Rh P", "substrate_atoms": 40, "positions_from_the_learned_potential_A": [[0.99, 2.11, 7.37], [2.98, 0.49, 8.13], [2.98, 5.05, 8.33], [0.99, 9.66, 9.35], [0.99, 3.84, 9.54], [2.98, 7.55, 10.12], [2.98, 1.47, 10.47], [0.99, 6.19, 11.3], [0.99, 10.81, 11.7], [2.98, 9.01, 12.35], [1.0, 3.41, 13.16], [2.99, 5.19, 13.77], [2.99, 0.63, 14.21], [1.0, 6.98, 15.04], [1.0, 1.94, 15.43], [2.99, 9.17, 15.76], [2.99, 4.12, 16.16], [1.0, 10.47, 16.99], [1.0, 5.91, 17.42], [2.99, 7.69, 18.04], [1.0, 2.14, 18.85], [2.99, 0.36, 19.46], [2.99, 4.92, 19.9], [1.0, 9.67, 20.73], [1.0, 3.62, 21.12], [2.99, 7.49, 21.45], [2.99, 1.43, 21.85], [1.0, 6.18, 22.68], [1.0, 10.74, 23.11], [2.99, 8.96, 23.73], [1.19, 3.57, 24.6], [3.33, 5.53, 25.16], [3.18, 0.59, 25.74], [1.16, 7.2, 26.44], [1.17, 2.09, 26.75], [3.19, 9.36, 27.45], [3.19, 4.13, 27.5], [1.17, 10.66, 28.8], [1.19, 5.59, 28.81], [3.18, 7.5, 29.56], [3.17, 10.53, 40.63], [3.17, 2.17, 40.63], [1.18, 0.8, 40.62], [1.17, 2.2, 38.76], [1.17, 10.5, 38.76], [3.17, 3.58, 38.81], [3.17, 10.52, 36.89], [3.17, 2.18, 36.89], [1.17, 0.8, 36.88], [1.17, 2.2, 34.99], [1.17, 10.51, 35.0], [3.17, 3.59, 35.01], [3.16, 10.59, 33.16], [3.17, 2.19, 33.12], [1.17, 0.83, 33.07], [1.17, 2.13, 31.2], [1.16, 10.43, 31.13], [3.17, 3.53, 31.26], [3.17, 4.98, 40.63], [3.17, 7.72, 40.63], [1.18, 6.35, 40.62], [1.17, 7.75, 38.76], [1.17, 4.95, 38.76], [3.17, 9.13, 38.81], [3.17, 4.97, 36.89], [3.17, 7.73, 36.89], [1.17, 6.35, 36.88], [1.18, 7.75, 34.96], [1.18, 4.96, 34.99], [3.17, 9.12, 35.01], [3.17, 4.99, 33.13], [3.17, 7.75, 33.05], [1.18, 6.35, 33.05], [1.19, 7.64, 31.09], [1.18, 4.78, 31.3], [3.15, 9.27, 31.36]], "relaxed_positions_A": [[0.99, 2.11, 7.37], [2.98, 0.49, 8.13], [2.98, 5.05, 8.33], [0.99, 9.66, 9.35], [0.99, 3.84, 9.54], [2.98, 7.55, 10.12], [2.98, 1.47, 10.47], [0.99, 6.19, 11.3], [0.99, 10.81, 11.7], [2.98, 9.01, 12.35], [1.0, 3.41, 13.16], [2.99, 5.19, 13.77], [2.99, 0.63, 14.21], [1.0, 6.98, 15.04], [1.0, 1.94, 15.43], [2.99, 9.17, 15.76], [2.99, 4.12, 16.16], [1.0, 10.47, 16.99], [1.0, 5.91, 17.42], [2.99, 7.69, 18.04], [1.0, 2.14, 18.85], [2.99, 0.36, 19.46], [2.99, 4.92, 19.9], [1.0, 9.67, 20.73], [1.0, 3.62, 21.12], [2.99, 7.49, 21.45], [2.99, 1.43, 21.85], [1.0, 6.18, 22.68], [1.0, 10.74, 23.11], [2.99, 8.96, 23.73], [1.17, 3.57, 24.58], [3.27, 5.54, 25.21], [3.16, 0.59, 25.7], [1.15, 7.18, 26.39], [1.16, 2.09, 26.71], [3.19, 9.37, 27.46], [3.18, 4.13, 27.51], [1.17, 10.66, 28.79], [1.18, 5.6, 28.87], [3.17, 7.54, 29.57], [3.17, 10.53, 40.67], [3.17, 2.17, 40.67], [1.18, 0.81, 40.65], [1.17, 2.21, 38.8], [1.17, 10.5, 38.8], [3.17, 3.58, 38.85], [3.17, 10.52, 36.93], [3.17, 2.19, 36.93], [1.17, 0.8, 36.92], [1.17, 2.18, 35.01], [1.17, 10.5, 35.03], [3.17, 3.58, 35.02], [3.16, 10.59, 33.18], [3.17, 2.2, 33.1], [1.17, 0.82, 33.08], [1.17, 2.08, 31.18], [1.16, 10.4, 31.15], [3.17, 3.49, 31.21], [3.17, 4.98, 40.67], [3.17, 7.72, 40.67], [1.18, 6.36, 40.65], [1.17, 7.76, 38.8], [1.17, 4.95, 38.8], [3.17, 9.13, 38.85], [3.17, 4.97, 36.93], [3.17, 7.74, 36.93], [1.17, 6.36, 36.92], [1.18, 7.73, 34.99], [1.17, 4.95, 35.03], [3.17, 9.11, 35.04], [3.17, 5.0, 33.14], [3.17, 7.75, 33.07], [1.18, 6.32, 33.09], [1.18, 7.61, 31.13], [1.17, 4.72, 31.33], [3.15, 9.26, 31.4]], "largest_force_eV_per_A": 0.03}, "notes_on_the_results": {"warnings": ["A negative barrier's size isn't reliable, since the edges were corrected after the charge had settled, and the k-mesh misses the band's extremum. It means that there is little or no barrier, and that the other is about the gap.", "The comparison with measurements had no search of the whole zone, and took every spin–orbit shift from r²SCAN, so it doesn't test how the edges of Bi₂S₃ are found here."]}, "run_times": ["structure search with the learned potential PET-MAD and D3 (76 atoms): 139 s on 16 vCPUs (AMD EPYC).", "r²SCAN+rVV10 potentials and edges of a bulk crystal in our DFT code (20 atoms): 10 s on 16 vCPUs (Intel Xeon).", "HSE06 band edges of a bulk crystal in our DFT code (20 atoms): 10 s on 60 vCPUs (AMD EPYC).", "r²SCAN+rVV10 relaxation of a slab in our DFT code, 3 runs (36 to 76 atoms): 28 to 367 s each on 16 vCPUs (AMD EPYC, Intel Xeon).", "r²SCAN+rVV10 single point of a slab in our DFT code, 3 runs (36 to 76 atoms): 36 to 189 s each on 16 vCPUs (AMD EPYC, Intel Xeon).", "HSE06 band edges of Bi₂S₃, at listed points and over the zone, in our DFT code (20 atoms): 26 s on 16 vCPUs (AMD EPYC).", "HSE06 band edges of Bi₂S₃ over the zone, without and with spin–orbit coupling, each started from r²SCAN, in our DFT code (20 atoms): 191 s on 16 vCPUs (Intel Xeon)."]}